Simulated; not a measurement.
{"material": "Pnma MoO₃(100) on F-43m BN(110)", "family": "junctions of semiconductors and insulators", "design": {"substrate": "BN F-43m", "film": "MoO3", "fit": 1}, "method": "One abrupt interface between two stoichiometric slabs in vacuum, at 0 K, with the film strained to the substrate. Indices are on the axes of each space group's standard setting. Each crystal was relaxed beforehand in r²SCAN+rVV10 in VASP. The learned potential PET-MAD ranked its faces and endings, and with D3 chose the arrangement, and but for magnetic metals and some other magnets set the film's thinning and inner displacements and each slab's far face, which DFT holds as they are. r²SCAN+rVV10 in our DFT code (PAW, 480 eV, dipole correction) relaxed up to 6 Å on each side of the interface, and the same atoms of each slab alone, for up to three pairs of endings. The values are those of the pair with the highest work of separation less the cost of its two cuts, which is the potential's less what the bare slabs gain in DFT. Band edges are those of the unstrained bulk crystals in HSE06, plus any spin–orbit shift from r²SCAN in VASP, lined up by the atoms' potentials in each slab's middle, and followed to the interface along any field there.", "check_against_measurements": {"summary": "The valence offsets were compared with published measurements on 103 pairs, whatever face was measured, and the conduction offsets on 40, many of them derived from measured gaps. They were 0.91 and 0.93 eV off (root mean square). Half of the valence offsets were within 0.38 eV, but 19 missed by over 1 eV, and the worst by 3.9 eV. Sorted afterwards, those with a face that is said to be made neutral by a partly filled plane, or with a warning of a field, did no better than predicting no change, and those with a gap of over 6 eV were about 1.2 eV off. The work and the dipole are unchecked. About a fifth of the library was added after this comparison: most of its magnets, ordered alloys and semimetals, every crystal of over 24 atoms, and those with Pr, Nd or a noble gas.", "properties": {"valence offset": {"bar": "missed, with a mean error in a change of 0.92 eV, against a bar of 0.35 and 1.76 for predicting no change", "least_change_taken_as_resolved": "0.95 eV"}, "conduction offset": {"bar": "missed, with a mean error in a change of 0.70 eV, against a bar of 0.35 and 1.42 for predicting no change", "least_change_taken_as_resolved": "0.95 eV"}}}, "known_limit": "Our DFT code often warns that a k-mesh, which is shifted off Γ, lacks the crystal's symmetry. For 107 bulk crystals with that warning, the HSE06 gaps were within 0.1 eV of VASP's. Its effect on the slabs is untested.", "warnings": ["Nothing tests how far the two crystals would react in time, or whether this interface could be grown. Other faces, endings or oxygen contents can give very different values."], "caution": "Some of these results are doubtful; see the notes after them.", "substrate": {"formula": "BN", "space_group": "F-43m", "lattice_lengths_A": [3.611, 3.611, 3.611], "face": "(110)", "cells_in_the_ending": 1, "outer_planes_before_relaxing": "BN, BN at 1.3 Å, BN at 2.6 Å", "on_the_relaxed_bare_face": "each element's outermost atom lies at a depth of 0.0 Å for N and 0.2 Å for B", "hse06_gap_eV": 5.79, "r2scan_rvv10_gap_without_spin_orbit_coupling_eV": 4.96, "spin_orbit_coupling_included": false, "bare_ionisation_energy_eV": 7.97, "bare_electron_affinity_eV": 2.18}, "film": {"formula": "MoO3", "space_group": "Pnma", "lattice_lengths_A": [13.616, 3.687, 3.901], "face": "(100)", "cells_in_the_ending": 1, "outer_planes_before_relaxing": "O, MoO at 1.8 Å, O at 2.2 Å", "on_the_relaxed_bare_face": "each element's outermost atom lies at a depth of 0.0 Å for O and 1.7 Å for Mo", "note": "The lattice lengths are the unstrained crystal's, and the bare levels the strained film's.", "hse06_gap_eV": 3.2, "r2scan_rvv10_gap_without_spin_orbit_coupling_eV": 2.25, "spin_orbit_coupling_included": true, "bare_ionisation_energy_eV": 9.52, "bare_electron_affinity_eV": 6.31}, "fit": "2 cells of MoO₃(100) on 3 of BN(110), with [010] along [001], in 27.7 Å² and 114 atoms; the film is strained by −1.8% and −2.1% in the plane and +2.6% along its normal", "values": {"valence_offset_eV": -1.77, "conduction_offset_eV": -4.36, "work_of_separation_J_per_m2": 0.53, "shortest_distance_across_A": 1.56, "interface_dipole_eV": -0.22, "alignment": "staggered (type II), with the lower conduction edge in MoO₃ and the higher valence edge in BN"}, "standard_errors": {}, "definitions": {"valence_offset_eV": "The film's valence edge less the substrate's.", "conduction_offset_eV": "The film's conduction edge less the substrate's.", "work_of_separation_J_per_m2": "The energy to part the interface into two relaxed slabs, with the film still strained.", "shortest_distance_across_A": "The shortest distance between an atom of the substrate and one of the film.", "interface_dipole_eV": "How far joining raises the film's levels against the substrate's, from where a common vacuum level puts them."}, "search": ["the learned potential PET-MAD, with D3's dispersion, relaxed 32 placings, and has a work of separation of 0.89 J/m² for this one", "BN ends, before relaxing and in one cell of its face, in BN, BN at 1.3 Å, BN at 2.6 Å", "MoO₃ ends, before relaxing and in one cell of its face, in O, MoO at 1.8 Å, O at 2.2 Å"], "other_endings": [], "bonding": "shortest distance across 1.56 Å (O–B, the film's atom first); contacts within 1.17 times their covalent radii and 0.7 Å of both atoms' shortest: O–B 7.2 per nm² at 1.56–1.58 Å", "structure": {"cell_A": [[0.0, 3.611, 0.0], [-7.659, 0.0, 0.0], [0.0, 0.0, 48.0]], "symbols": "B N B N B N B N B N B N B N B N B N B N B N B N B N B N B N B N B N B N B N B N B N B N B N B N B N B N B N B N B N B N B N B N B N O Mo O O O O Mo O O Mo O O O O Mo O O Mo O O O O Mo O O Mo O O O O Mo O O Mo O O O O Mo O O Mo O O O O Mo O", "substrate_atoms": 66, "positions_from_the_learned_potential_A": [[-5.11, 3.42, 6.99], [-3.83, 2.76, 6.77], [-3.83, 1.8, 7.99], [-5.11, 0.92, 8.01], [-5.11, 3.61, 9.33], [-3.83, 2.71, 9.31], [-3.83, 1.81, 10.58], [-5.11, 0.9, 10.58], [-5.11, 3.61, 11.86], [-3.83, 2.71, 11.86], [-3.83, 1.81, 13.14], [-5.11, 0.9, 13.14], [-5.11, 0.0, 14.41], [-3.83, 2.71, 14.41], [-3.83, 1.81, 15.69], [-5.11, 0.9, 15.69], [-5.1, 3.6, 16.97], [-3.83, 2.7, 16.95], [-3.83, 1.79, 18.31], [-5.11, 0.9, 18.24], [-5.12, 3.49, 19.49], [-3.83, 2.74, 19.46], [-2.55, 3.42, 6.99], [-1.28, 2.76, 6.77], [-1.28, 1.8, 7.99], [-2.55, 0.92, 8.01], [-2.55, 3.61, 9.33], [-1.28, 2.71, 9.31], [-1.28, 1.81, 10.58], [-2.55, 0.9, 10.58], [-2.55, 3.61, 11.86], [-1.28, 2.71, 11.86], [-1.28, 1.81, 13.14], [-2.55, 0.9, 13.14], [-2.55, 0.0, 14.41], [-1.28, 2.71, 14.41], [-1.28, 1.81, 15.69], [-2.55, 0.9, 15.69], [-2.56, 3.6, 16.98], [-1.28, 2.7, 16.94], [-1.29, 1.77, 18.28], [-2.55, 0.9, 18.25], [-2.54, 3.49, 19.51], [-1.26, 2.72, 19.45], [-0.0, 3.42, 6.99], [-6.38, 2.76, 6.77], [-6.38, 1.8, 7.99], [-0.0, 0.92, 8.01], [-7.66, 3.61, 9.33], [-6.38, 2.71, 9.31], [-6.38, 1.81, 10.58], [-7.66, 0.9, 10.58], [0.0, 3.61, 11.86], [-6.38, 2.71, 11.86], [-6.38, 1.81, 13.14], [-7.66, 0.9, 13.14], [-7.66, 0.0, 14.41], [-6.38, 2.71, 14.41], [-6.38, 1.81, 15.69], [0.0, 0.9, 15.69], [-0.0, 3.6, 16.94], [-6.38, 2.7, 16.94], [-6.37, 1.77, 18.28], [-0.0, 0.89, 18.24], [-0.0, 3.38, 19.26], [-6.4, 2.72, 19.45], [-5.53, 2.57, 41.23], [-5.4, 2.57, 39.57], [-3.66, 2.57, 39.32], [-5.67, 0.76, 38.99], [-1.79, 2.57, 37.12], [-3.8, 0.76, 36.81], [-2.07, 0.77, 36.55], [-1.95, 0.77, 34.88], [-3.86, 2.57, 34.23], [-3.99, 2.56, 32.56], [-1.9, 2.53, 32.3], [-3.71, 0.74, 31.98], [-3.75, 2.56, 30.13], [-5.56, 0.78, 29.82], [-3.47, 0.73, 29.56], [-3.6, 0.71, 27.89], [-5.51, 2.52, 27.24], [-5.41, 2.52, 25.59], [-3.66, 2.52, 25.29], [-5.7, 0.72, 24.99], [-1.71, 2.52, 22.94], [-3.81, 0.72, 23.05], [-2.15, 0.72, 22.55], [-2.42, 0.66, 20.84], [-1.7, 2.57, 41.23], [-1.57, 2.57, 39.57], [-7.49, 2.57, 39.32], [-1.84, 0.76, 38.99], [-5.62, 2.57, 37.12], [-7.63, 0.76, 36.81], [-5.9, 0.77, 36.55], [-5.78, 0.77, 34.88], [-0.03, 2.57, 34.23], [-0.16, 2.56, 32.56], [-5.72, 2.53, 32.3], [-7.54, 0.74, 31.98], [-7.58, 2.56, 30.13], [-1.73, 0.78, 29.82], [-7.3, 0.73, 29.56], [-7.43, 0.71, 27.89], [-1.68, 2.52, 27.24], [-1.58, 2.52, 25.59], [-7.49, 2.52, 25.3], [-1.77, 0.71, 24.89], [-5.69, 2.53, 23.0], [-7.61, 0.71, 22.21], [-5.89, 0.73, 22.43], [-5.22, 0.67, 20.83]], "relaxed_positions_A": [[-5.11, 3.42, 6.99], [-3.83, 2.76, 6.77], [-3.83, 1.8, 7.99], [-5.11, 0.92, 8.01], [-5.11, 3.61, 9.33], [-3.83, 2.71, 9.31], [-3.83, 1.81, 10.58], [-5.11, 0.9, 10.58], [-5.11, 3.61, 11.86], [-3.83, 2.71, 11.86], [-3.83, 1.81, 13.14], [-5.11, 0.9, 13.14], [-5.11, 0.0, 14.41], [-3.83, 2.71, 14.41], [-3.83, 1.81, 15.69], [-5.11, 0.9, 15.69], [-5.1, 3.61, 16.98], [-3.83, 2.71, 16.96], [-3.83, 1.81, 18.29], [-5.11, 0.92, 18.26], [-5.13, 3.52, 19.5], [-3.83, 2.76, 19.48], [-2.55, 3.42, 6.99], [-1.28, 2.76, 6.77], [-1.28, 1.8, 7.99], [-2.55, 0.92, 8.01], [-2.55, 3.61, 9.33], [-1.28, 2.71, 9.31], [-1.28, 1.81, 10.58], [-2.55, 0.9, 10.58], [-2.55, 3.61, 11.86], [-1.28, 2.71, 11.86], [-1.28, 1.81, 13.14], [-2.55, 0.9, 13.14], [-2.55, 0.0, 14.41], [-1.28, 2.71, 14.41], [-1.28, 1.81, 15.69], [-2.55, 0.9, 15.69], [-2.56, 3.61, 16.97], [-1.28, 2.7, 16.95], [-1.28, 1.79, 18.27], [-2.56, 0.91, 18.25], [-2.53, 3.52, 19.49], [-1.26, 2.73, 19.46], [-0.0, 3.42, 6.99], [-6.38, 2.76, 6.77], [-6.38, 1.8, 7.99], [-0.0, 0.92, 8.01], [-7.66, 3.61, 9.33], [-6.38, 2.71, 9.31], [-6.38, 1.81, 10.58], [-7.66, 0.9, 10.58], [0.0, 3.61, 11.86], [-6.38, 2.71, 11.86], [-6.38, 1.81, 13.14], [-7.66, 0.9, 13.14], [-7.66, 0.0, 14.41], [-6.38, 2.71, 14.41], [-6.38, 1.81, 15.69], [0.0, 0.9, 15.69], [-0.0, 3.6, 16.94], [-6.38, 2.7, 16.96], [-6.38, 1.79, 18.28], [-0.0, 0.9, 18.25], [-0.0, 3.4, 19.28], [-6.41, 2.74, 19.48], [-5.55, 2.61, 41.12], [-5.43, 2.61, 39.46], [-3.69, 2.61, 39.21], [-5.7, 0.8, 38.88], [-1.82, 2.61, 37.01], [-3.83, 0.8, 36.7], [-2.1, 0.81, 36.44], [-1.97, 0.81, 34.77], [-3.89, 2.61, 34.12], [-4.02, 2.6, 32.45], [-1.92, 2.57, 32.19], [-3.74, 0.78, 31.87], [-3.78, 2.6, 30.02], [-5.59, 0.82, 29.71], [-3.49, 0.77, 29.45], [-3.62, 0.75, 27.78], [-5.54, 2.56, 27.13], [-5.44, 2.56, 25.46], [-3.67, 2.56, 25.23], [-5.7, 0.76, 24.82], [-1.72, 2.57, 22.99], [-3.78, 0.77, 22.98], [-2.09, 0.77, 22.53], [-2.37, 0.73, 20.81], [-1.73, 2.61, 41.12], [-1.6, 2.61, 39.46], [-7.52, 2.61, 39.21], [-1.87, 0.8, 38.88], [-5.65, 2.61, 37.01], [-7.66, 0.8, 36.7], [-5.93, 0.81, 36.44], [-5.8, 0.81, 34.77], [-0.06, 2.61, 34.12], [-0.19, 2.6, 32.45], [-5.75, 2.57, 32.19], [-7.57, 0.78, 31.87], [-7.6, 2.6, 30.02], [-1.76, 0.82, 29.71], [-7.32, 0.77, 29.45], [-7.45, 0.75, 27.78], [-1.71, 2.56, 27.13], [-1.6, 2.56, 25.47], [-7.5, 2.56, 25.24], [-1.76, 0.76, 24.81], [-5.68, 2.57, 23.06], [-7.58, 0.76, 22.29], [-5.82, 0.77, 22.49], [-5.24, 0.72, 20.85]], "largest_force_eV_per_A": 0.196}, "notes_on_the_results": {"warnings": ["The slab of BN carries a field, by which its levels are put 0.13 eV higher at the interface than in its middle. The values are less sure for that.", "The joined cell has next to no gap in r²SCAN, so the offsets depend on how the states there are filled."]}, "run_times": ["structure search with the learned potential PET-MAD and D3 (114 atoms): 317 s on 16 vCPUs (AMD EPYC).", "r²SCAN+rVV10 potentials and edges of a bulk crystal in our DFT code, 2 runs (2 to 16 atoms): 5 to 6 s each on 16 vCPUs (AMD EPYC).", "HSE06 band edges of a bulk crystal in our DFT code, 2 runs (2 to 16 atoms): 6 to 13 s each on 16 vCPUs (AMD EPYC, Intel Xeon).", "r²SCAN+rVV10 relaxation of a slab in our DFT code, 3 runs (48 to 114 atoms): 36 to 295 s each on 16 vCPUs (AMD EPYC, Intel Xeon).", "r²SCAN+rVV10 single point of a slab in our DFT code, 3 runs (48 to 114 atoms): 18 to 75 s each on 16 vCPUs (AMD EPYC)."]}